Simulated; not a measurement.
{"series": "Local modes of B_Be–F_O in wurtzite BeO, by charge", "what_changes": "the charge", "about": "These values are gathered from the members' own records, and the series may have further members that aren't given here. A pair of members is compared in the methods that have both. The methods disagree on it if two put it in opposite orders, each by more than any stated margin, and it's otherwise too close to tell if one is within that margin. Signs are counted likewise. A percentage is null where the mean size is within the margin. Agreement between methods doesn't show that they're right.", "quantities": [{"quantity": "the harmonic wavenumber of the highest local vibrational mode of the defect's light atoms and their neighbours, in cm⁻¹", "methods_and_checks": ["Plane-wave PAW DFT in VASP, by finite displacements, in cells of 64 to 224 sites. Each method relaxes the defect itself, on one fixed lattice. A mode counts as local only outside the host's phonon bands, so a defect with none may still vibrate faster than one whose mode lies in a gap between them. Another method's value is for the mode that is highest in r²SCAN, though it may not be that method's own highest. It's r²SCAN's value times their ratio, which may be from a smaller cell or fewer k-points. A small v is a vacancy. For modes of heavier atoms, r²SCAN passed a check against 45 measured lines in semiconductors, with none in an oxide. It found no mode for one. Its harmonic values of the rest were 2.0% off on average and 9% at worst, and its changes between defects in one host were 8% off, with the right sign in 269 of the 270 that were over 3%. HSE06 was about 2% off, and PBEsol and RPBE 3 to 4% too low."], "members": [{"member": "-2", "note": "In r²SCAN it lies 2% above the host's phonon bands, but so near them that the longest longitudinal optical waves, which the cell lacks, may reach it. The light atom with the largest share is B (23%), which is nearest to O at 1.46 Å and Be at 1.89 Å.", "r²SCAN": 1110.0, "PBEsol": 1084.0, "RPBE": 1094.0}, {"member": "-1", "note": "In r²SCAN no such mode was found."}, {"member": "0", "note": "In r²SCAN it lies 2% above the host's phonon bands, but so near them that the longest longitudinal optical waves, which the cell lacks, may reach it. The light atom with the largest share is B (46%), which is nearest to O at 1.46 Å and O at 1.58 Å.", "r²SCAN": 1110.0, "HSE06": 1116.0, "PBEsol": 1078.0}, {"member": "+1", "note": "In r²SCAN no such mode was found."}], "agreement": {"margin": 10.0, "all methods": {"on_each_member's_sign": {"agree": 2, "disagree": 0}, "on_each_pair's_order": {"agree": 0, "disagree": 0, "too_close_to_tell": 1}}, "PBEsol against r²SCAN": {"on_each_member's_sign": {"agree": 2, "disagree": 0}, "on_each_pair's_order": {"agree": 0, "disagree": 0, "too_close_to_tell": 1}, "mean_difference": -29.0, "mean_absolute_difference_as_percent_of_the_mean_size": 2.6, "mean_absolute_difference_in_changes_between_members_as_percent_of_their_mean_size": null}}}]}